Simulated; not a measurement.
{"formula": "Pt3Ga2As", "space_group": "Cmcm", "property": "Bader charges", "method": {"name": "r²SCAN, with Bader's analysis of the density", "program": "our DFT code", "known_error": "In our tests on over 100 crystals, our DFT code's and VASP's mean charges of an element differed by 0.01 e in the median, and by about 0.3 e at most, in perchlorates, where our DFT code's match a calculation with all the electrons."}, "notes": ["A Bader charge is not an oxidation state: in a salt it's usually smaller, and in an alloy it also counts how the atoms share the space.", "Our own script averages the atoms' charges, and gives any maximum of the density on a bond between two like atoms of a non-metal or metalloid to those atoms.", "Electrons between the atoms, as in an electride, count as an atom's unless the density has a maximum there.", "The values leave out spin–orbit coupling."], "values": {"mean_charges_e": {"Pt": -0.64, "Ga": 0.83, "As": 0.27}, "mean_basin_volumes_Å3": {"Pt": 20.4, "Ga": 12.7, "As": 16.1}}, "structure": {"cell": {"a": 11.564, "b": 6.559, "c": 5.419}, "sites": [["Pt", "4a", 0, 0, 0], ["Pt", "8e", 0.3357, 0, 0], ["Ga", "8g", 0.1719, 0.1608, 0.25], ["As", "4c", 0, 0.6755, 0.25]], "relaxed_in": "r²SCAN", "starting_structure": "a guess, made by putting other elements into a known structure and scaling its cell"}, "ground_state": {"method": "r²SCAN", "program": "our DFT code", "energy_above_hull_meV_per_atom": 71, "magnetic_order": "none"}, "run_times": {"this_property": ["Our DFT code, r²SCAN single point with Bader charges (12 atoms, 504 k-points): 18 s on 16 vCPUs (AMD EPYC)."]}}